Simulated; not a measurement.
{"formula": "Mg2AgAl3", "space_group": "P6_3/mmc", "property": "plasma frequency and Fermi velocity", "method": {"name": "r²SCAN", "program": "The DFT code and BoltzTraP2 26.3.1", "known_error": "In our tests on 28 metals, its plasma frequencies missed the measured ones by 13% in the median and were mostly too high, most of all in the magnets Fe and FeSn, at 1.7 and 2.6 times the measured."}, "notes": ["BoltzTraP2 interpolated the bands from 1254 irreducible k-points. The sums over the Fermi surface are at 300 K, without spin–orbit coupling. The plasma frequency is Drude's, unscreened. All electrons are taken to have one mean free path λ, which isn't calculated. Correlations that make electrons heavier are left out."], "structure": {"cell": {"a": 5.399, "c": 8.582}, "sites": [["Mg", "4f", "1/3", "2/3", 0.0656], ["Ag", "2a", 0, 0, 0], ["Al", "6h", 0.8289, 0.6578, 0.25]], "relaxed_in": "r²SCAN", "starting_structure": "a guess, made by putting other elements into another crystal's structure, and relaxing or resizing it with learned potentials"}, "values": {"plasma_frequency_eV": 5.53, "rms_fermi_velocity_1e5_m_per_s": 7.73, "resistivity_times_mean_free_path_1e-16_ohm_m2": 13.4, "lowest_plasma_frequency_eV": 4.23, "highest_plasma_frequency_eV": 6.08, "resistivity_times_mean_free_path_along_best_axis_1e-16_ohm_m2": 11.4, "resistivity_times_mean_free_path_along_worst_axis_1e-16_ohm_m2": 20.7}, "ground_state": {"method": "r²SCAN", "program": "dft", "energy_above_hull_meV_per_atom": 8, "magnetic_order": "none"}, "notes_on_the_results": {"notes": ["The plasma frequency is 6.08 eV in the ab plane and 4.23 along c, with a root mean square of 5.53. On their own k-mesh, these sums have 0.35 states per eV and atom at the Fermi level.", "The resistivity times λ is 11.4 × 10⁻¹⁶ Ω m² in the ab plane and 20.7 along c, with a harmonic mean of 13.4."]}, "run_times": {"this_property": ["r²SCAN single point with band energies (12 atoms, 320 k-points, bands at 48 k-points): 16 s on 4 vCPUs (AMD EPYC).", "r²SCAN single point with band energies, 8 runs (12 atoms, 320 k-points): from 7 s (bands at 95 k-points) to 21 s (bands at 1,254 k-points) on 16 vCPUs (AMD EPYC), summing to 91 s.", "BoltzTraP2, band interpolation and Boltzmann transport, 5 runs (12 atoms, 7 bands): from 9 s (48 irreducible k-points) to 22 s (1,254 irreducible k-points) on 4 vCPUs (AMD EPYC), summing to 64 s.", "Together these used 30 vCPU-minutes."]}}